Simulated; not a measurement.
{"formula": "Sn5S2I6", "space_group": "C2/m", "property": "orbital make-up of the electronic states", "method": {"name": "r²SCAN+rVV10, with Löwdin's projections of the states", "program": "our DFT code", "known_error": "In our tests on 61 crystals, our DFT code and VASP agreed within 0.05 eV on a centre and 1 point on a share nine times in ten, but another choice of orbitals often changes a share by 10 to 60% of itself, and typically moves a centre by 0.1 eV, or by 0.3 for an early metal's d and 0.7 for a metal's p."}, "notes": ["Our DFT code projects the states on free atoms' orbitals, made orthogonal by Löwdin's method, and our own script averages over energy, so counts and shares are approximate.", "A shell's centre is the mean energy of the middle 80% of its filled states, over all its element's atoms, and its marks are the means around their 10% and 90% points. Its count includes its share of the bonds, so a formally empty shell has one too.", "Energies are from the valence-band top, and states are counted down to −17 eV. A shell may have gaps between its marks, so its centre is a mean and needn't be a level. Weight in a distant band can pull a mark far out, and the centre too.", "The shares of the highest filled and the lowest empty state are means over any states that are degenerate with them. Those within 0.3 eV can differ, since a flatter band nearby can outweigh that state.", "The rest of the states lies in shells that aren't named, such as most elements' outer s, or in no orbital, as between the atoms.", "These states are calculated without spin–orbit coupling, which would split I 5p and Sn 5p.", "The remaining notes are on the crystal's structure and ground state.", "The gap in r²SCAN+rVV10 is typically 20 to 30% too narrow, by our tests.", "With spin–orbit coupling a gap in r²SCAN+rVV10 is usually too narrow, so it needn't be nearer the real one than the gap without."], "values": {"filled_shells": {"Sn 5s": {"electrons_per_atom": 1.9, "centre_eV": -5.55, "lower_mark_eV": -8.4, "upper_mark_eV": -0.7}, "Sn 5p": {"electrons_per_atom": 1.7, "centre_eV": null, "lower_mark_eV": null, "upper_mark_eV": -1.4}, "S 3p": {"electrons_per_atom": 4.6, "centre_eV": -3.1, "lower_mark_eV": null, "upper_mark_eV": -1.0}, "I 5p": {"electrons_per_atom": 5.2, "centre_eV": -2.19, "lower_mark_eV": -4.2, "upper_mark_eV": -0.9}}, "shares_within_0.3_eV_of_the_valence_band_top_percent": {"I 5p": 67, "Sn 5s": 24, "S 3p": 5, "Sn 5p": 3, "the rest": 2}, "shares_within_0.3_eV_of_the_conduction_band_bottom_percent": {"Sn 5p": 70, "I 5p": 9, "S 3p": 5, "Sn 5s": 5, "the rest": 11}, "shares_of_the_highest_filled_state_percent": {"I 5p": 73, "Sn 5s": 22, "Sn 5p": 2, "S 3p": 1, "the rest": 1}, "shares_of_the_lowest_empty_state_percent": {"Sn 5p": 72, "I 5p": 7, "S 3p": 5, "Sn 5s": 5, "the rest": 11}}, "structure": {"cell": {"a": 14.187, "b": 4.384, "c": 14.384, "beta": 97.79}, "sites": [["Sn", "2a", 0, 0, 0], ["Sn", "4i", 0.1286, 0, 0.4712], ["Sn", "4i", 0.2232, 0, 0.759], ["S", "4i", 0.2836, 0, 0.5925], ["I", "4i", 0.1149, 0, 0.2069], ["I", "4i", 0.3639, 0, 0.0626], ["I", "4i", 0.4201, 0, 0.3537]], "relaxed_in": "r²SCAN+rVV10", "starting_structure": "a guess, made by putting other elements into another crystal's structure, and relaxing or resizing it with learned potentials"}, "ground_state": {"method": "r²SCAN+rVV10", "program": "our DFT code", "energy_above_hull_meV_per_atom": 4, "magnetic_order": "none"}, "notes_on_the_results": {"notes": ["Part of Sn 5p lies far down, among the s bands, which pull its lower mark down to −12.2 eV, and can pull its centre too, which comes out at −3.96 eV, so neither is given as a value.", "Part of S 3p lies far down, among the s bands, which pull its lower mark down to −6.9 eV, so that isn't given as a value."]}, "run_times": {"this_property": ["Our DFT code, r²SCAN+rVV10 single point with density of states (13 atoms, 108 k-points, 676-point k-mesh for the density of states): 1.7 min on 16 vCPUs (Intel Xeon)."]}}